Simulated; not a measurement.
{"reaction": "Sc(N(CH3)2)3 + SiH2Cl2 → Sc(N(CH3)2)2Cl + SiH2ClN(CH3)2", "what": "Exchange of ligands in the gas: N(CH3)2 on Sc changes places with Cl on the Si of SiH2Cl2.", "about": "One reaction of two uncharged molecules in the gas. The first is a precursor for atomic layer or chemical vapour deposition, a fragment of one or the product of its earlier exchanges, and the other a co-reactant, etchant, by-product or radical that it may meet. Such reactions run where doses overlap, and are only analogues of those on a surface. The reaction was listed by rule, so the same pair may react faster in another way, and its molecules may never have been made. Each is taken as a monomer, though some, such as BH3 and many of Al's, dimerise. Formulas show which atoms are joined, and no multiple bonds.", "method": {"program": "PySCF 2.15.1, in Gaussian basis sets with density fitting. Elements beyond Kr have scalar-relativistic core potentials, and lighter ones no relativity.", "search": "The learned potential OrbMol-v2 searched each molecule's shapes, conformers and spins. It sought the path from random guesses with the bonds half made, and by drawing the free molecules together, and followed each saddle down on both sides. Isomers of one complex are taken to interconvert freely.", "structures": "The lowest few forms of each molecule and the lowest path's saddles were relaxed in ωB97X-D3(BJ), in def2-TZVP with def2-SVP on C and H. So were that path's intermediates, and the reactants' complex and the deepest one where the potential binds them by over 34 kJ/mol, in one whole spin. That functional also gave the harmonic vibrations (by finite differences), the dipoles, the Mayer bond orders and the Hirshfeld charges, whose free atoms are spherical, spin-restricted Hartree–Fock ones.", "energies": "Single points on those structures in def2-TZVPD, with no counterpoise correction. ωB97M-V is the main method, and each molecule has the spin that is lowest in it. Open shells are unrestricted, and so is a singlet saddle, pair's complex or molecule with a partly filled d shell, where ωB97X-D3(BJ) finds that lower. Those states were tested for stability only in that functional, from which the others start. The d⁰ molecules of Cr, Ru and Os were tested too, unless a doubt says otherwise, but are taken as open shells only where all four functionals prefer that by 8 kJ/mol or more, since exact exchange favours it. Other singlet molecules are restricted and untested. r²SCAN has no exact exchange, and usually puts barriers too low. Spin–orbit coupling is left out, but for the levels of free O, OH and halogen atoms, which are from separate first-order PBE0 runs in our DFT code.", "thermal_terms": "Ideal gases at 1 bar, of rigid rotors with unscaled harmonic vibrations, each in one conformer. The entropy of modes under about 100 cm⁻¹ is damped by Grimme's formula. All the methods share these terms.", "rates": "Transition-state theory from the free reactants over each saddle, with Eckart's tunnelling. That is in series with their meeting, as hard spheres 5 Å across, and with the products' parting, by detailed balance with such a meeting (or for a single product, with its falling apart at kT/h). They're forward rates, in the limit of high pressure, with any complex in a steady state. An error of 10 kJ/mol changes one eightfold at 300 °C. The shared entropies' error can be tenfold too, and isn't in the spread."}, "known_errors": ["Against measurements on small molecules, ωB97M-V missed three of our five marks. Its reaction enthalpies are off by 7 kJ/mol on average (8%) in 27 cases with no transition metal, which passed, and by 20 (24%) in 14 with one, which missed. Its 16 rates of abstraction are off threefold on average, which passed. Its 12 other rates are off twentyfold, and their changes between like cases by 106%, which missed. The worst are its only two of transition metals: Ti(NMe2)4 with NH3 is ten million times too slow, for no known reason, and Fe(CO)4 with H2, which changes spin, 20,000 times too fast. Its 20 activation energies are off by 7 kJ/mol (42%), which missed. In that order CCSD(T), which lacks that Ti case, is off by 6%, 16%, elevenfold, eightfold and 21%. Four more cases have no calculated rate. Nearly all the rates are of silanes and germanes, and none is of Mo, W, Ru, Rh or Ir, nor of an exchange between centres, a silylation, an addition to an oxo or a transfer of O.", "In 47 random cases with a rate, most of them small, a separate search from other random starts gave one over ten times higher in 1 (2%), by 300,000 times, and over ten times lower in 2.", "DFT refines only the potential's lowest saddle for a stage, unless that fails. "], "molecules": {"Sc(N(CH3)2)3": {"spin": "singlet", "reacting_bonds": ["Sc–N 2.00 Å, order 0.88"], "charges_e": ["Sc +0.68"], "dipole_D": 0.02, "symmetry_number": 6}, "SiH2Cl2": {"spin": "singlet", "reacting_bonds": ["Si–Cl 2.04 Å, order 1.18"], "charges_e": ["Si +0.35"], "dipole_D": 1.23, "symmetry_number": 2}, "Sc(N(CH3)2)2Cl": {"spin": "singlet", "reacting_bonds": ["Sc–Cl 2.35 Å, order 0.95"], "charges_e": ["Sc +0.68"], "dipole_D": 3.28, "symmetry_number": 2}, "SiH2ClN(CH3)2": {"spin": "singlet", "reacting_bonds": ["Si–N 1.70 Å, order 1.21"], "charges_e": ["Si +0.36"], "dipole_D": 2.21, "symmetry_number": 1}}, "reaction_enthalpy_at_298_K_kJ_mol": {"ωB97M-V": -109.1, "PW6B95-D3(BJ)": -107.9, "PBE0-D3(BJ)": -107.4, "r²SCAN-D4": -107.2, "range": "1.9 kJ/mol, 2% of their mean size", "signs": "agree"}, "of_which_zero_point_kJ_mol": 5.1, "reaction_entropy_at_298_K_J_mol_K": 10.8, "ωB97M-V_reaction_free_energy_at_1_bar_kJ_mol": {"100 °C": -113.1, "200 °C": -114.1, "300 °C": -115.0, "400 °C": -115.9}, "paths": [{"whole_spin": "singlet", "tries": 88, "path": "The lowest found. A lower one may exist.", "stages": [{"no_barrier": "On the potential the free reactants can fall together into the products' complex with no barrier. ωB97X-D3(BJ) single points at 20 places on that approach, from +4 to -243 kJ/mol over those molecules in their lowest spins, show none over 4 kJ/mol, though one between two of them wouldn't show, and that functional and basis tend to bind more than ωB97M-V does."}], "lowest_complexes_found": [{"what": "the products' complex", "enthalpy_over_the_free_reactants_at_298_K_kJ_mol": {"ωB97M-V": -229.6, "PW6B95-D3(BJ)": -223.8, "PBE0-D3(BJ)": -227.0, "r²SCAN-D4": -220.1, "range": "9.5 kJ/mol, 4% of their mean size", "signs": "agree"}, "entropy_at_298_K_J_mol_K": -191.4, "parting": ["Sc–N 2.19 Å, order 0.46", "Si–Cl 4.37 Å, order 0.00"], "forming": ["Sc–Cl 2.34 Å, order 1.02", "Si–N 1.83 Å, order 0.80"], "other_bonds_between_the_two": ["N–Si 2.03 Å, order 0.53"], "charge_on_the_first_reactants_atoms_e": 0.39}, {"what": "the reactants' complex", "enthalpy_over_the_free_reactants_at_298_K_kJ_mol": {"ωB97M-V": -74.1, "PW6B95-D3(BJ)": -77.8, "PBE0-D3(BJ)": -81.8, "r²SCAN-D4": -75.7, "range": "7.7 kJ/mol, 10% of their mean size", "signs": "agree"}, "entropy_at_298_K_J_mol_K": -187.9, "parting": ["Sc–N 2.21 Å, order 0.38", "Si–Cl 2.10 Å, order 1.09"], "forming": ["Sc–Cl 3.98 Å, order 0.04", "Si–N 1.84 Å, order 0.81"], "other_bonds_between_the_two": ["Sc–Si 2.96 Å, order 0.20", "Sc–H 1.99 Å, order 0.42"], "charge_on_the_first_reactants_atoms_e": 0.24}]}], "rates": {"no_saddle": "The methods enter only by the reaction's free energy, so their agreement says nothing of the rate's error.", "°C": [100, 200, 300, 400], "log10_rate_constant_cm3_per_molecule_and_s": {"hard spheres": [-9.6, -9.5, -9.5, -9.4]}, "ωB97M-V_log10_chance_per_collision": [0.0, 0.0, 0.0, 0.0], "ωB97M-V_limited_at_300_°C_by": "the reactants' meeting, so this is only a ceiling, and the need to line up can make the real rate far lower"}, "run_times": ["search over shapes, conformers and spins, with the learned potential OrbMol-v2 (28 atoms): 89 s on 16 vCPUs (AMD EPYC).", "ωB97X-D3(BJ) relaxations and vibrations, and single points in four functionals, in PySCF (28 atoms): 1,574 s on 16 vCPUs (AMD EPYC).", "search over shapes, conformers and spins, with the learned potential OrbMol-v2, 3 runs (5 to 20 atoms): 13 to 62 s each on 4 vCPUs (AMD EPYC, Intel Xeon).", "ωB97X-D3(BJ) relaxations and vibrations, and single points in four functionals, in PySCF (5 atoms): 66 s on 4 vCPUs (AMD EPYC).", "ωB97X-D3(BJ) relaxations and vibrations, and single points in four functionals, in PySCF, 2 runs (13 to 20 atoms): 227 to 1,165 s each on 8 vCPUs (AMD EPYC, Intel Xeon).", "search for a reaction's path, with the learned potential OrbMol-v2 (33 atoms): 1,574 s on 16 vCPUs (AMD EPYC).", "ωB97X-D3(BJ) single points along a path, in PySCF (33 atoms): 1,458 s on 32 vCPUs (AMD EPYC).", "ωB97X-D3(BJ) relaxation of a complex, its vibrations, and single points in four functionals, in PySCF, 2 runs (33 atoms): 3,433 to 7,025 s each on 32 vCPUs (AMD EPYC)."]}